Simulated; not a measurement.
{"formula": "Bi(CO3)F", "space_group": "P-62m", "property": "elastic stiffness", "method": {"name": "r²SCAN, from the stresses under small strains with the atoms relaxed, at 0 K", "program": "dft", "known_error": "In our tests of r²SCAN on semiconductors and insulators without moments, the bulk modulus was typically 6% from the measured one (167 crystals), and the shear modulus 4%, mostly too high (57)."}, "notes": ["The values leave out spin–orbit coupling.", "The remaining notes are on the crystal's structure and ground state.", "With spin–orbit coupling a gap in r²SCAN is usually too narrow, so it needn't be nearer the real one than the gap without."], "caution": "Some of these results are doubtful; see the notes after them.", "values": {"bulk_modulus_GPa": null, "shear_modulus_GPa": null, "young_modulus_GPa": null, "poisson_ratio": null, "elastically_stable": null, "elastic_constants_GPa": null, "density_g_per_cm3": 6.76}, "structure": {"cell": {"a": 7.118, "c": 4.836}, "sites": [["Bi", "3f", 0.3235, 0, 0], ["C", "3g", 0.6077, 0, 0.5], ["O", "3g", 0.4258, 0, 0.5], ["O", "6i", 0.6931, 0, 0.2677], ["F", "1a", 0, 0, 0], ["F", "2c", "1/3", "2/3", 0]], "relaxed_in": "r²SCAN", "starting_structure": "a guess, made by putting other elements into another crystal's structure, and relaxing or resizing it with learned potentials"}, "ground_state": {"method": "r²SCAN", "program": "dft", "energy_above_hull_meV_per_atom": 13, "magnetic_order": "none"}, "notes_on_the_results": {"notes": ["A strain of about 1% moves atoms by up to 0.28 Å, and that cell ends about 3 meV per atom below the relaxed crystal. So the crystal is unstable, or only a small barrier keeps it from a lower structure, and there are no reliable elastic constants. Atoms of the site Bi move furthest, one of them roughly along [11−2], under the strain ε₁ = +0.2%, ε₂ = +0.8%, ε₄ = +0.7%, ε₅ = −1.3%, ε₆ = +0.9% (x along a and y in the plane of a and b).", "A linear fit to the stresses all the same gives, in GPa, C₁₁ = 97.5, C₁₂ = 87.6, C₁₃ = 60.9, C₃₃ = 287, C₄₄ = 26.3 (atoms relaxed under strains of about 1%, x along a and y in the plane of a and b). Hill's mean of those gives a bulk modulus of 94.4 GPa and a shear modulus of 19.9 GPa. These numbers may be far off, and don't count as results.", "That fit includes the lower structure's stress, so its numbers aren't this crystal's.", "The remaining notes are on the crystal's structure and ground state.", "Without spin–orbit coupling, a wide gap in r²SCAN of an oxide of Bi is typically within about 10% of the measured edge of absorption."]}, "run_times": {"this_property": ["r²SCAN relaxation in a fixed cell for the elastic constants, 2 runs (18 atoms, 96 k-points): 23 s (5 steps) and 29 s (6 steps) on 4 vCPUs (AMD EPYC).", "r²SCAN relaxation in a fixed cell for the elastic constants, 2 runs (18 atoms, 96 k-points, 10 steps): 28 to 34 s each on 16 vCPUs (AMD EPYC).", "Together these used 20 vCPU-minutes."]}}